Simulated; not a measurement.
{"reaction": "Nb((CH3)3CN)(N(CH3)2)3 + SiH4 → Nb((CH3)3CNH)(N(CH3)2)3(SiH3)", "what": "Addition in the gas: the H–SiH3 bond of SiH4 adds across Nb=(CH3)3CN, with SiH3 going to Nb.", "abbreviations": {"(CH3)3CN": "tert-butylimido, bound by N"}, "about": "One reaction of two uncharged molecules in the gas. The first is a precursor for atomic layer or chemical vapour deposition, a fragment of one or the product of its earlier exchanges, and the other a co-reactant, etchant, by-product or radical that it may meet. Such reactions run where doses overlap, and are only analogues of those on a surface. The reaction was listed by rule, so the same pair may react faster in another way, and its molecules may never have been made. Each is taken as a monomer, though some, such as BH3 and many of Al's, dimerise. Formulas show which atoms are joined, and no multiple bonds.", "method": {"program": "PySCF 2.15.1, in Gaussian basis sets with density fitting. Elements beyond Kr have scalar-relativistic core potentials, and lighter ones no relativity.", "search": "The learned potential OrbMol-v2 searched each molecule's shapes, conformers and spins. It sought the path from random guesses with the bonds half made, and by drawing the free molecules together, and followed each saddle down on both sides. Isomers of one complex are taken to interconvert freely.", "structures": "The lowest few forms of each molecule and the lowest path's saddles were relaxed in ωB97X-D3(BJ), in def2-TZVP with def2-SVP on C and H. So were that path's intermediates, and the reactants' complex and the deepest one where the potential binds them by over 34 kJ/mol, in one whole spin. That functional also gave the harmonic vibrations (by finite differences), the dipoles, the Mayer bond orders and the Hirshfeld charges, whose free atoms are spherical, spin-restricted Hartree–Fock ones.", "energies": "Single points on those structures in def2-TZVPD, with no counterpoise correction. ωB97M-V is the main method, and each molecule has the spin that is lowest in it. Open shells are unrestricted, and so is a singlet saddle, pair's complex or molecule with a partly filled d shell, where ωB97X-D3(BJ) finds that lower. Those states were tested for stability only in that functional, from which the others start. The d⁰ molecules of Cr, Ru and Os were tested too, unless a doubt says otherwise, but are taken as open shells only where all four functionals prefer that by 8 kJ/mol or more, since exact exchange favours it. Other singlet molecules are restricted and untested. r²SCAN has no exact exchange, and usually puts barriers too low. Spin–orbit coupling is left out, but for the levels of free O, OH and halogen atoms, which are from separate first-order PBE0 runs in our DFT code.", "thermal_terms": "Ideal gases at 1 bar, of rigid rotors with unscaled harmonic vibrations, each in one conformer. The entropy of modes under about 100 cm⁻¹ is damped by Grimme's formula. All the methods share these terms.", "rates": "Transition-state theory from the free reactants over each saddle, with Eckart's tunnelling. That is in series with their meeting, as hard spheres 5 Å across, and with the products' parting, by detailed balance with such a meeting (or for a single product, with its falling apart at kT/h). They're forward rates, in the limit of high pressure, with any complex in a steady state. An error of 10 kJ/mol changes one eightfold at 300 °C. The shared entropies' error can be tenfold too, and isn't in the spread."}, "known_errors": ["Against measurements on small molecules, ωB97M-V missed three of our five marks. Its reaction enthalpies are off by 7 kJ/mol on average (8%) in 27 cases with no transition metal, which passed, and by 20 (24%) in 14 with one, which missed. Its 16 rates of abstraction are off threefold on average, which passed. Its 12 other rates are off twentyfold, and their changes between like cases by 106%, which missed. The worst are its only two of transition metals: Ti(NMe2)4 with NH3 is ten million times too slow, for no known reason, and Fe(CO)4 with H2, which changes spin, 20,000 times too fast. Its 20 activation energies are off by 7 kJ/mol (42%), which missed. In that order CCSD(T), which lacks that Ti case, is off by 6%, 16%, elevenfold, eightfold and 21%. Four more cases have no calculated rate. Nearly all the rates are of silanes and germanes, and none is of Mo, W, Ru, Rh or Ir, nor of an exchange between centres, a silylation, an addition to an oxo or a transfer of O.", "In 47 random cases with a rate, most of them small, a separate search from other random starts gave one over ten times higher in 1 (2%), by 300,000 times, and over ten times lower in 2.", "DFT refines only the potential's lowest saddle for a stage, unless that fails. "], "molecules": {"Nb((CH3)3CN)(N(CH3)2)3": {"spin": "singlet", "charges_e": ["Nb +0.78"], "dipole_D": 0.88, "symmetry_number": 3}, "SiH4": {"spin": "singlet", "reacting_bonds": ["H–Si 1.48 Å, order 0.96"], "dipole_D": 0.0, "symmetry_number": 12}, "Nb((CH3)3CNH)(N(CH3)2)3(SiH3)": {"spin": "singlet", "reacting_bonds": ["Nb–Si 2.59 Å, order 0.96", "H–N 1.01 Å, order 0.95"], "charges_e": ["Nb +0.72"], "dipole_D": 3.28, "symmetry_number": 1}}, "the_parted_bond_in_the_product": "H–Si 2.64 Å, order 0.00", "reaction_enthalpy_at_298_K_kJ_mol": {"ωB97M-V": 31.8, "PW6B95-D3(BJ)": 31.3, "PBE0-D3(BJ)": 21.1, "r²SCAN-D4": 28.3, "range": "10.7 kJ/mol, 38% of their mean size", "signs": "agree"}, "of_which_zero_point_kJ_mol": 17.1, "reaction_entropy_at_298_K_J_mol_K": -155.5, "ωB97M-V_reaction_free_energy_at_1_bar_kJ_mol": {"100 °C": 89.7, "200 °C": 104.8, "300 °C": 119.7, "400 °C": 134.2}, "paths": [{"whole_spin": "singlet", "tries": 200, "path": "The lowest found. A lower one may exist.", "stages": [{"saddle_between": "the reactants' complex and the product, by descents in DFT", "imaginary_mode_cm-1": "1471i", "enthalpy_over_the_free_reactants_at_298_K_kJ_mol": {"ωB97M-V": 132.3, "PW6B95-D3(BJ)": 121.4, "PBE0-D3(BJ)": 104.9, "r²SCAN-D4": 104.5, "range": "27.8 kJ/mol, 24% of their mean size", "signs": "agree"}, "of_which_zero_point_kJ_mol": 0.3, "entropy_at_298_K_J_mol_K": -140.1, "parting": ["H–Si 1.92 Å, order 0.38"], "forming": ["Nb–Si 2.77 Å, order 0.64", "H–N 1.34 Å, order 0.34"], "other_bonds_between_the_two": ["Nb–H 1.91 Å, order 0.25"], "charge_on_the_first_reactants_atoms_e": 0.14, "structure_Å": "Nb 0.00 0.00 0.00; C 0.38 0.46 -4.02; H 0.77 0.82 -4.98; H -0.70 0.65 -3.99; H 0.54 -0.63 -3.97; C 1.10 1.15 -2.85; C 2.59 0.81 -2.86; H 2.74 -0.28 -2.78; H 3.10 1.29 -2.00; H 3.06 1.16 -3.79; C 0.89 2.67 -2.93; H -0.18 2.93 -2.87; H 1.29 3.07 -3.87; H 1.41 3.17 -2.10; N 0.54 0.66 -1.60; C -1.58 -2.37 0.85; H -2.69 -2.33 0.78; H -1.29 -1.86 1.78; H -1.28 -3.43 0.94; N -0.95 -1.73 -0.30; C -1.30 -2.37 -1.55; H -0.86 -1.82 -2.39; H -0.94 -3.41 -1.58; H -2.40 -2.39 -1.70; C 1.74 -2.30 1.15; H 1.13 -2.84 0.41; H 2.81 -2.46 0.89; H 1.58 -2.77 2.14; N 1.41 -0.89 1.16; C 2.27 -0.18 2.09; H 2.05 0.89 2.08; H 2.15 -0.55 3.13; H 3.34 -0.32 1.82; C -0.69 1.22 2.63; H -0.06 1.72 3.39; H -0.65 0.14 2.83; H -1.73 1.56 2.77; N -0.21 1.52 1.29; C -0.20 2.94 1.00; H -1.21 3.39 1.14; H 0.49 3.47 1.68; H 0.12 3.12 -0.03; Si -2.53 0.89 -0.71; H -3.09 0.41 0.59; H -0.77 0.91 -1.50; H -2.91 2.33 -0.79; H -3.32 0.19 -1.76"}]}], "rates": {"°C": [100, 200, 300, 400], "log10_rate_constant_cm3_per_molecule_and_s": {"ωB97M-V": [-31.5, -27.7, -25.2, -23.3], "PW6B95-D3(BJ)": [-30.0, -26.5, -24.2, -22.5], "PBE0-D3(BJ)": [-27.7, -24.7, -22.7, -21.2], "r²SCAN-D4": [-27.6, -24.7, -22.6, -21.1], "range": [3.9, 3.0, 2.6, 2.2]}, "ωB97M-V_log10_chance_per_collision": [-22.1, -18.4, -15.9, -14.0], "ωB97M-V_limited_at_300_°C_by": "a saddle", "ωB97M-V_tunnelling_factor_at_the_highest_saddle": [5.9, 2.7, 1.9, 1.6]}, "doubts": ["A single product has to lose its energy in collisions, so at a reactor's low pressure the rate can be far lower, or the product may fall apart in another way."], "run_times": ["search over shapes, conformers and spins, with the learned potential OrbMol-v2, 2 runs (42 to 47 atoms): 233 to 454 s each on 16 vCPUs (AMD EPYC).", "ωB97X-D3(BJ) relaxations and vibrations, and single points in four functionals, in PySCF, 3 runs (42 to 47 atoms): 8,097 to 19,770 s each on 32 vCPUs (AMD EPYC, Intel Xeon).", "search over shapes, conformers and spins, with the learned potential OrbMol-v2 (5 atoms): 13 s on 4 vCPUs (Intel Xeon).", "ωB97X-D3(BJ) relaxations and vibrations, and single points in four functionals, in PySCF (5 atoms): 24 s on 4 vCPUs (AMD EPYC).", "search for a reaction's path, with the learned potential OrbMol-v2 (47 atoms): 3,386 s on 16 vCPUs (AMD EPYC).", "ωB97X-D3(BJ) saddle search and vibrations, and single points in four functionals, in PySCF (47 atoms): 18,955 s on 32 vCPUs (Intel Xeon).", "search for a reaction's path, with the learned potential OrbMol-v2 (47 atoms): 2,338 s on 32 vCPUs (AMD EPYC)."]}